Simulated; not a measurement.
{"material": "amorphous Si₈₅La₁₅ oxide", "family": "silicate, aluminate and oxynitride glasses", "design": {"Al": 0, "Mg": 0, "Sr": 0, "La": 15, "Y": 0, "Sc": 0, "Ta": 0, "Ti": 0, "nitrogen": 0}, "nominal_atomic_percent": {"Si": 29.06, "La": 5.13, "O": 65.81}, "method": "One small cell of this glass, which a learned potential quenched from the melt. r²SCAN in the DFT code relaxed the atoms without spin, in a cell whose volume the potential had set, and HSE06 was run on the result. A gap lies between a cell's highest filled and lowest empty levels at Γ, so tail and defect states count. The formation energy is from the elements' crystals and O₂ and N₂ molecules, with no correction. The quench is many orders of magnitude faster than any real melt's, and the glass has no hydrogen or pores, so a deposited film may be denser or lighter. This composition may crystallise or unmix when it is really melted.", "check_against_measurements": "None of these values has been checked against measurements.", "atoms_in_the_cell": {"La": 4, "O": 52, "Si": 23}, "shows_crystalline_order": false, "formation_energy_ev_per_atom": -3.026, "r2scan_gap_ev": 4.431, "hse06_gap_ev": 5.65, "relaxation": {"converged": true, "steps": 9, "energy_change_ev": -0.139, "largest_force_left_ev_per_angstrom": 0.034}, "structure_from_the_learned_potential": {"cubic_cell_side_angstrom": 10.651, "positions_angstrom": {"La": [[4.984, 2.467, 8.023], [6.178, 5.042, 5.03], [5.146, 5.249, 1.469], [8.691, 4.066, 2.153]], "O": [[5.842, 9.375, 9.645], [8.197, 0.058, 9.728], [8.058, 5.816, 3.562], [10.101, 7.678, 9.922], [8.83, 10.089, 1.54], [2.002, 5.665, 4.459], [5.443, 6.743, 3.208], [1.368, 7.894, 5.874], [3.998, 0.97, 3.27], [6.251, 0.636, 7.877], [5.029, 9.315, 3.902], [1.947, 3.143, 3.818], [8.113, 1.842, 0.947], [3.083, 7.819, 2.942], [1.55, 7.877, 0.824], [0.171, 5.676, 0.89], [7.81, 8.525, 3.467], [7.016, 8.188, 0.999], [2.221, 5.259, 9.775], [1.386, 3.586, 7.838], [6.188, 0.382, 2.09], [8.467, 1.315, 6.115], [7.659, 3.092, 4.129], [1.979, 1.513, 9.339], [10.387, 2.663, 2.522], [2.421, 1.761, 1.175], [5.881, 6.717, 9.799], [7.387, 5.074, 0.344], [0.047, 1.866, 5.032], [4.295, 7.881, 0.638], [5.906, 1.274, 10.319], [9.804, 8.03, 7.413], [0.251, 1.217, 7.446], [2.489, 4.834, 1.795], [6.323, 0.791, 4.68], [3.024, 1.743, 7.001], [9.594, 7.701, 1.801], [3.911, 7.249, 5.335], [2.981, 9.977, 1.458], [6.188, 4.406, 8.657], [7.138, 6.99, 5.621], [0.747, 3.372, 0.12], [8.242, 6.212, 8.692], [0.116, 5.755, 8.266], [6.257, 2.933, 6.191], [10.262, 9.964, 5.741], [5.962, 3.113, 1.666], [10.545, 0.895, 0.172], [4.25, 4.475, 3.649], [1.387, 0.631, 3.214], [2.521, 5.872, 7.129], [9.706, 7.489, 4.858]], "Si": [[0.037, 7.303, 0.711], [6.608, 0.116, 9.319], [8.165, 7.217, 4.41], [8.999, 0.552, 0.41], [6.459, 1.693, 1.157], [2.412, 6.667, 5.692], [6.991, 5.515, 9.477], [2.663, 4.519, 3.486], [2.946, 8.387, 1.443], [10.454, 8.373, 5.963], [0.728, 2.09, 3.616], [8.272, 8.643, 1.943], [10.036, 0.884, 6.103], [4.448, 7.811, 3.873], [5.406, 0.191, 3.522], [1.459, 4.76, 0.498], [1.66, 1.972, 7.791], [9.679, 6.915, 8.552], [1.583, 5.118, 8.231], [7.244, 2.008, 5.265], [2.731, 0.658, 2.326], [1.228, 1.821, 0.072], [5.789, 8.107, 10.6]]}}, "structure_relaxed_by_dft": {"cubic_cell_side_angstrom": 10.651, "positions_angstrom": {"La": [[4.996, 2.408, 8.015], [6.219, 5.035, 5.06], [5.148, 5.249, 1.455], [8.681, 4.04, 2.2]], "O": [[5.82, 9.391, 9.653], [8.201, 0.01, 9.781], [8.057, 5.809, 3.582], [10.094, 7.675, 9.901], [8.894, 10.095, 1.6], [1.982, 5.645, 4.448], [5.469, 6.766, 3.192], [1.348, 7.862, 5.903], [3.987, 0.986, 3.243], [6.306, 0.6, 7.881], [5.022, 9.317, 3.878], [1.998, 3.114, 3.827], [8.113, 1.828, 0.972], [3.078, 7.817, 2.936], [1.539, 7.885, 0.823], [0.168, 5.68, 0.869], [7.818, 8.525, 3.477], [7.021, 8.242, 1.007], [2.214, 5.262, 9.755], [1.371, 3.589, 7.836], [6.186, 0.39, 2.1], [8.475, 1.259, 6.08], [7.682, 3.064, 4.137], [1.974, 1.529, 9.322], [10.444, 2.72, 2.523], [2.4, 1.776, 1.166], [5.888, 6.719, 9.859], [7.417, 5.094, 0.389], [0.036, 1.886, 5.02], [4.294, 7.912, 0.658], [5.925, 1.285, 10.31], [9.744, 8.044, 7.395], [0.24, 1.222, 7.434], [2.472, 4.811, 1.773], [6.273, 0.825, 4.69], [3.007, 1.761, 6.979], [9.576, 7.674, 1.78], [3.895, 7.24, 5.302], [2.95, 9.991, 1.446], [6.127, 4.396, 8.779], [7.147, 6.996, 5.636], [0.74, 3.383, 0.08], [8.233, 6.185, 8.692], [0.124, 5.793, 8.215], [6.329, 2.94, 6.239], [10.298, 9.958, 5.729], [5.953, 3.105, 1.664], [10.549, 0.905, 0.181], [4.252, 4.496, 3.604], [1.375, 0.633, 3.214], [2.537, 5.833, 7.091], [9.705, 7.476, 4.853]], "Si": [[0.031, 7.299, 0.692], [6.629, 0.109, 9.33], [8.157, 7.218, 4.418], [9.004, 0.545, 0.443], [6.457, 1.694, 1.156], [2.402, 6.658, 5.669], [6.996, 5.507, 9.525], [2.665, 4.513, 3.474], [2.938, 8.402, 1.445], [10.443, 8.366, 5.965], [0.746, 2.096, 3.619], [8.28, 8.649, 1.954], [10.048, 0.875, 6.085], [4.45, 7.808, 3.852], [5.388, 0.201, 3.523], [1.448, 4.763, 0.477], [1.654, 1.975, 7.767], [9.661, 6.918, 8.532], [1.578, 5.121, 8.205], [7.25, 1.995, 5.278], [2.71, 0.673, 2.318], [1.218, 1.838, 0.052], [5.785, 8.134, 10.619]]}}, "run_times": ["a learned potential's quench at 7 K/ps in LAMMPS, 4 melts to a run, 4 runs (398 to 400 atoms): 3,167 to 3,330 s each on 4 vCPUs (Intel Xeon).", "a learned potential's quench of 6 small cells in LAMMPS (79 atoms): 201 s on 4 vCPUs (AMD EPYC).", "r²SCAN relaxation, 6 runs (79 atoms): 29 to 82 s each on 16 vCPUs (AMD EPYC, Intel Xeon).", "r²SCAN single point, 6 runs (79 atoms): 8 to 13 s each on 16 vCPUs (AMD EPYC, Intel Xeon).", "HSE06 single point, 6 runs (79 atoms): 14 to 35 s each on 16 vCPUs (AMD EPYC, Intel Xeon)."]}